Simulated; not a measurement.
{"formula": "Al2Se3", "space_group": "Pnma", "property": "effective masses", "method": {"name": "r²SCAN without spin–orbit coupling or phonons, as the bare bands' conductivity masses, averaged over each edge's carriers at 300 K", "program": "The DFT code and BoltzTraP2 26.3.1", "known_error": "In our tests against HSE06 with spin–orbit coupling, r²SCAN's mean masses were 8% off for the electrons of 12 semiconductors and 13% off for the holes of nine, which were mostly too light."}, "notes": ["A carrier's mass is the harmonic mean over directions.", "The distance to the next band is the least at one k-point, among the states within 0.1 eV of the edge.", "Coordinates of k are in the reciprocal axes of the conventional cell.", "The remaining notes are on the crystal's structure and ground state.", "The gap in r²SCAN is typically 20 to 30% too narrow, by our tests."], "caution": "Some of these results are doubtful; see the notes after them.", "structure": {"cell": {"a": 10.328, "b": 3.742, "c": 12.543}, "sites": [["Al", "4c", 0.1016, 0.25, 0.1128], ["Al", "4c", 0.2658, 0.25, 0.794], ["Se", "4c", 0.0748, 0.25, 0.9032], ["Se", "4c", 0.0935, 0.25, 0.3204], ["Se", "4c", 0.2336, 0.25, 0.6064]], "relaxed_in": "r²SCAN", "starting_structure": "a guess, made by putting other elements into another crystal's structure, and relaxing or resizing it with learned potentials"}, "values": {"electron_mass_mₑ": 0.75, "electron_masses_by_direction_mₑ": {"along a": 0.48, "along b": 0.77, "along c": 1.6}, "electron_density_of_states_mass_mₑ": 1.8, "effective_density_of_conduction_states_at_300_K_per_cm3": 6.1e+19, "conduction_bottom_at": "zone-boundary point k = (0, 0.5, 0.5)", "distance_to_the_next_conduction_band_eV": 0.0, "hole_mass_mₑ": 1.4, "hole_masses_by_direction_mₑ": {"along c": 1.0, "along a": 1.8, "along b": 1.9}, "hole_density_of_states_mass_mₑ": 3.9, "effective_density_of_valence_states_at_300_K_per_cm3": 1.9e+20, "valence_top_at": "near k = (0.21, 0.13, 0)", "distance_to_the_next_valence_band_eV": 0.0}, "ground_state": {"method": "r²SCAN", "program": "dft", "energy_above_hull_meV_per_atom": 0, "magnetic_order": "none"}, "notes_on_the_results": {"notes": ["Two bands meet at the conduction bottom, to within 5 meV.", "HSE06 puts the valence top at Γ, so the holes' masses may differ from these.", "With spin–orbit coupling the valence top is at Γ, so the holes' masses may differ from these."]}, "run_times": {"this_property": ["r²SCAN single point with band energies, 6 runs (20 atoms, 20 k-points): from 10 s (bands at 32 k-points) to 57 s (bands at 320 k-points) on 16 vCPUs, summing to 3.2 min.", "r²SCAN single point with band energies (20 atoms, 20 k-points, bands at 2 k-points): 10 s on 4 vCPUs (Intel Xeon).", "BoltzTraP2, band interpolation and Boltzmann transport (20 atoms, 14 bands, 681 irreducible k-points): 17 s on 4 vCPUs (AMD EPYC).", "Together these used 53 vCPU-minutes."]}}